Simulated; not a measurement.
{"subject": "Segregation of C to the Σ13 (510)[001] symmetric tilt boundary of Mo (bcc)", "series": ["Guests at the Σ13 (510)[001] symmetric tilt boundary of Mo (bcc), in which the guest changes", "C at the grain boundaries of Mo (bcc), in which the boundary changes", "C at the Σ13 (510)[001] symmetric tilt boundary of bcc metals, in which the host changes"], "method": "Plane-wave PAW r²SCAN, at a cutoff of 450 eV, with no spin–orbit coupling, zero-point energy or entropy. The periodic cell has 126 sites and one guest for every 0.76 nm² of the boundary, 9.3 Å from its images. Its size is fixed, and its second boundary, whose atoms are held, is 13.2 Å away. The learned potential PET-MAD proposed forms at the boundary from 140 starts. r²SCAN relaxed 12 of those forms, mostly the likeliest to be lowest. The perfect crystal, in a cell of 128 sites, was searched likewise. The starts had the guest both on sites and in holes, and an atom that it replaces goes to the perfect crystal. A guest beside a vacancy wasn't tried, and a large one may lie lower there. Relaxations ran to 0.015 eV/Å, looser than the program's default, on 6 k-points with a Gaussian smearing of 0.25 eV. Each energy is a single point on 30 k-points, at a smearing of 0.15 eV, with a search for lower electronic states, extrapolated to no smearing. In those the program solves a few k-points and interpolates to the rest, which isn't its default, and the search's trials take a coarser mesh. The other cells' meshes are about as dense. The other methods are such single points on r²SCAN's lowest structures, scaled to their own volume of Mo: PBEsol (390 eV, lengths × 0.9932) and RPBE (390 eV, lengths × 1.008). Neighbours are an element's atoms up to 1.25 times as far as its nearest. A segregation energy is a form's energy less that of the guest's lowest form in the perfect crystal, so a negative one means that the boundary binds it. Whether the guest would dissolve or precipitate isn't tested.", "known_errors": "In our tests on 14 cases in metals, twice the area moved the lowest segregation energy by 0.04 eV on average (6% of the mean size, and at most 0.20 eV), and the change in the work of separation by 0.05 eV on average (5% of the mean size, and at most 0.39 eV). Harder searches on other potentials found a form over 0.05 eV lower, in the bulk or at the boundary, in none of 40 random cases, and on the faces in 1 of 40.", "lab_check": "This sort missed its lab check, of segregation energies in metals. Differences between guests' enthalpies in one metal were off by 0.43 eV, or 139% of their measured size. The median of three of our higher-energy boundaries stood for a polycrystal. Ours is the lowest site's energy at 0 K, while a measurement is made hot, and averages over many sites.", "clean_boundary": {"method": "r²SCAN", "crystal": "bcc", "sigma": 13, "disorientation_deg": 22.62, "energy_J_m2": 1.951, "excess_volume_A": 0.21, "work_of_separation_J_m2": 4.9, "roomiest_hole_radius_A": 2.31, "roomiest_hole_radius_in_the_bulk_A": 1.76, "repeat_in_coincidence_cells": 1, "found_by": "A search of 3,068 trials on interatomic potentials, ranked by the learned PET-MAD, varied the grains' slide, the boundary's number of atoms and its repeat, at the crystal's composition. r²SCAN relaxed the lowest candidates, and this is the lowest of those that ended soundly, or the simplest that ties with it."}, "in_the_perfect_crystal": [{"form": "interstitial", "r²SCAN": {"nearest_site_of_the_clean_cell_A": 1.58, "guest_to_neighbours_A": {"Mo": [1.94, 1.94, 2.18, 2.18, 2.18, 2.18]}, "guest_Voronoi_volume_A3": 9.2, "largest_move_of_the_host_A": 0.37, "guest_Bader_charge_e": -1.55}}, {"form": "in place of Mo", "r²SCAN": {"site_without_the_guest": {"neighbours": "14 Mo at a mean 2.91 Å", "Voronoi_volume_A3": 15.6}, "guest_off_that_site_A": 1.31, "guest_to_neighbours_A": {"Mo": [2.12, 2.12, 2.12, 2.12, 2.12]}, "guest_Voronoi_volume_A3": 13.0, "largest_move_of_the_host_A": 0.28, "guest_Bader_charge_e": -1.35, "above_the_lowest_eV": 1.39}}], "at_the_boundary": [{"form": "interstitial, on the plane", "such_places_per_nm2": 3.95, "r²SCAN": {"nearest_site_of_the_clean_cell_A": 2.25, "guest_to_neighbours_A": {"Mo": [2.22, 2.22, 2.32, 2.32, 2.39, 2.39, 2.4, 2.4]}, "guest_Voronoi_volume_A3": 10.6, "largest_move_of_the_host_A": 0.12, "guest_Bader_charge_e": -1.52, "segregation_energy_eV": -2.65}}, {"form": "interstitial, 1.6 Å from the plane", "such_places_per_nm2": 7.9, "r²SCAN": {"nearest_site_of_the_clean_cell_A": 1.66, "guest_to_neighbours_A": {"Mo": [2.04, 2.09, 2.16, 2.16, 2.17, 2.17]}, "guest_Voronoi_volume_A3": 9.8, "largest_move_of_the_host_A": 0.38, "guest_Bader_charge_e": -1.58, "segregation_energy_eV": -1.92}}, {"form": "interstitial, on the plane", "such_places_per_nm2": 3.95, "r²SCAN": {"nearest_site_of_the_clean_cell_A": 1.57, "guest_to_neighbours_A": {"Mo": [2.0, 2.0, 2.31, 2.31, 2.41, 2.41]}, "guest_Voronoi_volume_A3": 11.6, "largest_move_of_the_host_A": 0.45, "guest_Bader_charge_e": -1.48, "segregation_energy_eV": -1.63}}, {"form": "interstitial, on the plane", "such_places_per_nm2": 3.95, "r²SCAN": {"nearest_site_of_the_clean_cell_A": 1.44, "guest_to_neighbours_A": {"Mo": [1.97, 2.05, 2.2, 2.2, 2.2, 2.2]}, "guest_Voronoi_volume_A3": 9.9, "largest_move_of_the_host_A": 0.53, "guest_Bader_charge_e": -1.52, "segregation_energy_eV": -1.37}}, {"form": "interstitial, 0.7 Å from the plane", "such_places_per_nm2": 7.9, "r²SCAN": {"nearest_site_of_the_clean_cell_A": 1.56, "guest_to_neighbours_A": {"Mo": [1.93, 1.99, 2.16, 2.16, 2.21]}, "guest_Voronoi_volume_A3": 11.9, "largest_move_of_the_host_A": 0.43, "guest_Bader_charge_e": -1.38, "segregation_energy_eV": -1.34}}, {"form": "interstitial, 3.6 Å from the plane", "such_places_per_nm2": 7.9, "r²SCAN": {"nearest_site_of_the_clean_cell_A": 1.4, "guest_to_neighbours_A": {"Mo": [2.02, 2.04, 2.17, 2.17, 2.18, 2.18]}, "guest_Voronoi_volume_A3": 9.7, "largest_move_of_the_host_A": 0.63, "guest_Bader_charge_e": -1.54, "segregation_energy_eV": -1.2}}, {"form": "interstitial, 1.5 Å from the plane", "such_places_per_nm2": 7.9, "r²SCAN": {"nearest_site_of_the_clean_cell_A": 1.53, "guest_to_neighbours_A": {"Mo": [2.05, 2.07, 2.09, 2.13, 2.14, 2.17]}, "guest_Voronoi_volume_A3": 9.4, "largest_move_of_the_host_A": 0.59, "guest_Bader_charge_e": -1.53, "segregation_energy_eV": -1.11}}, {"form": "interstitial, on the plane", "such_places_per_nm2": 3.95, "r²SCAN": {"nearest_site_of_the_clean_cell_A": 1.66, "guest_to_neighbours_A": {"Mo": [2.01, 2.01, 2.1, 2.1, 2.27, 2.27]}, "guest_Voronoi_volume_A3": 9.7, "largest_move_of_the_host_A": 0.35, "guest_Bader_charge_e": -1.53, "segregation_energy_eV": -1.03}}, {"form": "interstitial, 2.7 Å from the plane", "such_places_per_nm2": 7.9, "r²SCAN": {"nearest_site_of_the_clean_cell_A": 1.59, "guest_to_neighbours_A": {"Mo": [1.99, 2.0, 2.13, 2.14, 2.14, 2.14]}, "guest_Voronoi_volume_A3": 9.2, "largest_move_of_the_host_A": 0.41, "guest_Bader_charge_e": -1.55, "segregation_energy_eV": -0.92}}, {"form": "in place of Mo, 1.4 Å from the plane", "such_places_per_nm2": 7.9, "r²SCAN": {"site_without_the_guest": {"neighbours": "10 Mo at a mean 2.78 Å", "Voronoi_volume_A3": 16.1}, "guest_off_that_site_A": 1.18, "guest_to_neighbours_A": {"Mo": [2.12, 2.12, 2.14, 2.14, 2.22, 2.61]}, "guest_Voronoi_volume_A3": 12.1, "largest_move_of_the_host_A": 0.43, "guest_Bader_charge_e": -1.4, "segregation_energy_eV": -0.74}}, {"form": "interstitial, 3.1 Å from the plane", "such_places_per_nm2": 7.9, "r²SCAN": {"nearest_site_of_the_clean_cell_A": 1.52, "guest_to_neighbours_A": {"Mo": [1.99, 2.0, 2.16, 2.16, 2.18, 2.18]}, "guest_Voronoi_volume_A3": 9.5, "largest_move_of_the_host_A": 0.5, "guest_Bader_charge_e": -1.54, "segregation_energy_eV": -0.69}}], "lowest_form": {"segregation_energy_eV": {"r²SCAN": -2.65, "PBEsol": -2.66, "RPBE": -2.36}, "agreement": "The methods agree on the sign. In r²SCAN, PBEsol and RPBE the boundary binds the guest. They span 0.30 eV, or 11% of the largest."}, "cohesion": {"method": "The cell is parted at the weakest cut that was found for the clean boundary (others may be as weak) by 13 Å of vacuum, with a dipole correction, and relaxed. The change in the work of separation is the guest's energy on the faces less that in its lowest form at the boundary (Rice and Wang's measure), so a positive one strengthens it and a negative one embrittles it. This is ideal brittle parting, with no plasticity, and it matters only as far as the guest gathers there. r²SCAN relaxed 4 of the potential's forms on the faces.", "lab_check": "This sort passed its lab check, of the sign of a guest's effect on cohesion in metals. Most of those measurements are loose, and the size of the change is unchecked.", "with_the_guest_in_its_lowest_form_on_or_just_under_either_face": {"form": "0.2 Å beneath the outermost plane of a face, with one Mo site left empty 3.1 Å away", "r²SCAN": {"site_without_the_guest": {"neighbours": "7 Mo at a mean 2.80 Å"}, "guest_off_that_site_A": 3.13, "guest_to_neighbours_A": {"Mo": [2.16, 2.16, 2.17, 2.17, 2.21]}, "largest_move_of_the_host_A": 0.24, "guest_Bader_charge_e": -1.45, "change_in_work_function_eV": 0.02, "segregation_energy_eV": -2.94}, "change_in_work_of_separation_eV_per_guest": {"r²SCAN": -0.29, "PBEsol": -0.11, "RPBE": -0.3}, "at_this_coverage": {"r²SCAN": {"J_m2": -0.06, "percent_of_the_clean_work": -1.2}}, "agreement": "The methods agree on the sign. In r²SCAN, PBEsol and RPBE it lowers the work of separation of the boundary. They span 0.19 eV, or 63% of the largest."}, "with_the_guest_left_where_that_cut_finds_it": {"form": "added, 0.2 Å beneath the outermost plane of a face", "r²SCAN": {"guest_to_neighbours_A": {"Mo": [2.12, 2.12, 2.2, 2.21, 2.21]}, "largest_move_of_the_host_A": 0.26, "guest_Bader_charge_e": -1.42, "change_in_work_function_eV": 0.07, "segregation_energy_eV": -2.77}, "change_in_work_of_separation_eV_per_guest": {"r²SCAN": -0.12, "PBEsol": 0.04, "RPBE": -0.13}, "at_this_coverage": {"r²SCAN": {"J_m2": -0.03, "percent_of_the_clean_work": -0.5}}, "agreement": "In r²SCAN and RPBE it lowers the work of this parting, which isn't the easiest. In PBEsol the value is within 0.05 eV of zero. They span 0.17 eV, or 131% of the largest."}}, "structure": {"about": "The lowest form at the boundary, relaxed in r²SCAN, in Å, from the guest outwards. The boundary is normal to z.", "cell": [[4.726, 8.033, 0.0], [-4.726, 8.033, 0.0], [0.0, 0.0, 26.383]], "atoms": "C 0.00 0.00 0.00; Mo -1.55 -1.59 0.00; Mo 1.55 -1.59 0.00; Mo 0.00 -0.53 -2.26; Mo 0.00 -0.53 2.26; Mo -1.54 1.32 1.26; Mo 1.54 1.32 -1.26; Mo -1.55 1.32 -1.26; Mo 1.55 1.32 1.26; Mo 0.00 3.24 0.00; Mo 0.00 -3.49 1.62; Mo 0.00 -3.49 -1.62; Mo 3.15 -0.51 -2.22; Mo -3.15 -0.51 2.22; Mo 3.16 -0.51 2.22; Mo -3.16 -0.51 -2.22; Mo 0.00 2.65 -2.99; Mo 0.00 2.65 2.99; Mo 1.58 -2.30 -3.47; Mo -1.58 -2.31 3.47; Mo 1.58 -2.30 3.47; Mo -1.59 -2.30 -3.47; Mo 1.58 0.77 -4.17; Mo -1.58 0.77 4.17; Mo -1.58 0.77 -4.17; Mo 1.58 0.77 4.17; Mo 1.57 4.53 -1.62; Mo -1.57 4.54 1.62; Mo -1.58 4.53 -1.62; Mo 1.58 4.53 1.62; Mo -1.58 -4.83 0.00; Mo 1.59 -4.83 0.00; Mo -3.15 2.66 2.98; Mo 3.15 2.66 -2.98; Mo 3.16 2.66 2.98; Mo -3.16 2.66 -2.98; Mo 0.00 -1.07 5.35; Mo 0.00 -1.07 -5.35; Mo 3.15 -1.07 -5.34; Mo -3.15 -1.07 5.34; Mo 3.15 -1.07 5.34; Mo -3.15 -1.07 -5.34; Mo 0.00 -4.14 4.75; Mo 0.00 -4.14 -4.75; Mo 0.00 2.03 5.99; Mo 0.00 2.03 -6.00; Mo 0.00 6.34 0.00; Mo 1.57 3.89 -4.75; Mo -1.58 3.89 -4.75; Mo -1.57 3.89 4.75; Mo 1.58 3.89 4.75; Mo 0.00 5.74 3.47; Mo 0.00 5.74 -3.47; Mo 0.01 -6.68 1.26; Mo -0.01 -6.69 -1.26; Mo -3.15 2.03 6.00; Mo 3.15 2.03 -6.00; Mo 3.15 2.03 6.00; Mo -3.15 2.03 -6.00; Mo -1.58 0.17 -7.21; Mo -1.57 0.17 7.21; Mo 1.57 0.17 -7.21; Mo 1.58 0.17 7.21; Mo -1.57 -2.92 6.60; Mo 1.57 -2.92 -6.61; Mo 1.58 -2.92 6.60; Mo -1.58 -2.92 -6.61; Mo 0.00 5.11 -6.60; Mo 0.00 5.11 6.60; Mo 0.00 -7.26 -4.18; Mo 0.00 -7.26 4.18; Mo 0.00 -1.70 8.46; Mo 0.00 -1.70 -8.46; Mo -1.57 3.26 7.87; Mo 1.57 3.26 -7.87; Mo -1.58 3.26 -7.87; Mo 1.58 3.26 7.87; Mo 0.00 1.43 9.02; Mo 0.00 1.43 -9.03; Mo -3.15 -1.70 8.46; Mo 3.15 -1.70 8.46; Mo 3.15 -1.69 -8.46; Mo -3.15 -1.69 -8.46; Mo 0.00 -4.77 -7.87; Mo 0.00 -4.77 7.87; Mo -3.15 1.43 9.03; Mo 3.15 1.43 9.03; Mo 3.15 1.43 -9.03; Mo -3.15 1.43 -9.03; Mo 1.58 -0.46 10.22; Mo 1.57 -0.46 -10.22; Mo -1.58 -0.46 10.22; Mo -1.58 -0.46 -10.22; Mo -1.58 -3.54 9.74; Mo 1.57 -3.54 -9.74; Mo 1.58 -3.54 9.74; Mo -1.58 -3.54 -9.74; Mo 0.00 -7.87 -7.21; Mo 0.00 -7.87 7.21; Mo 0.00 4.49 -9.74; Mo 0.00 4.49 9.74; Mo 1.57 2.71 -11.00; Mo 1.57 2.71 11.00; Mo -1.58 2.71 -11.00; Mo -1.58 2.71 11.00; Mo 0.00 -2.34 11.59; Mo 0.00 -2.34 -11.59; Mo 0.00 0.86 11.92; Mo 0.00 0.86 -11.92; Mo 0.00 -5.32 -11.00; Mo 0.00 -5.32 11.00; Mo 3.15 -2.34 11.59; Mo 3.15 -2.34 -11.59; Mo -3.15 -2.34 11.59; Mo -3.15 -2.34 -11.59; Mo 3.15 0.86 11.92; Mo 3.15 0.86 -11.92; Mo -3.15 0.86 11.92; Mo -3.15 0.86 -11.92; Mo 0.00 7.57 10.22; Mo 0.00 7.57 -10.22; Mo 1.57 -0.98 13.19; Mo -1.58 -0.98 13.19; Mo 0.00 3.91 13.19; Mo 1.57 -4.13 13.19; Mo -1.58 -4.13 13.19; Mo 0.00 7.05 13.19"}, "run_times": ["relaxations with the learned potential PET-MAD, which propose the guest's sites, 3 runs (126 to 128 atoms): 76 to 482 s each on 16 vCPUs (AMD EPYC).", "r²SCAN relaxation, 21 runs (126 to 129 atoms): 161 to 1,613 s each on 8 vCPUs (AMD EPYC, Intel Xeon).", "r²SCAN single point, with a search for lower electronic states, in the DFT code (128 atoms): 340 s on 16 vCPUs (AMD EPYC).", "r²SCAN single point, with a search for lower electronic states, in the DFT code, 16 runs (126 to 129 atoms): 35 to 68 s each on one H200.", "r²SCAN single point, with a search for lower electronic states, in the DFT code (128 atoms): 37 s on one H100.", "PBEsol stresses of the perfect crystal, for its lattice, in the DFT code (1 atoms): 5 s on 16 vCPUs (AMD EPYC).", "PBEsol single point, with a search for lower electronic states, in the DFT code (129 atoms): 225 s on 16 vCPUs (AMD EPYC).", "PBEsol single point, with a search for lower electronic states, in the DFT code, 6 runs (126 to 128 atoms): 23 to 33 s each on one H200.", "RPBE stresses of the perfect crystal, for its lattice, in the DFT code (1 atoms): 4 s on 16 vCPUs (AMD EPYC).", "RPBE single point, with a search for lower electronic states, in the DFT code (129 atoms): 192 s on 16 vCPUs (AMD EPYC).", "RPBE single point, with a search for lower electronic states, in the DFT code, 6 runs (126 to 128 atoms): 22 to 41 s each on one H200.", "r²SCAN relaxation, 6 runs (126 to 127 atoms): 16 to 23 s each on one H200.", "r²SCAN relaxation (125 atoms): 1,109 s on 16 vCPUs (Intel Xeon)."]}